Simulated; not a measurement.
{"formula": "(NO2)RhF6", "space_group": "P2/m", "property": "magnetic ground state among collinear orders", "method": {"name": "r²SCAN+rVV10", "program": "dft", "known_error": "On insulators without a U in our tests, it told rightly whether a magnet has a net moment or is an antiferromagnet in 124 of 135, missed measured ordered moments by 0.4 μB on average, and gave an order to 9 of 22 that really have none. Its competing phases and elements may have used any of our builds. Put on one zero, their energies agreed within 0.13 meV per atom in nine of ten, but about one magnetic run in fifty ended in another state."}, "notes": ["The moments are spins alone, and a site's is that within a sphere whose radius is about 0.4 of its atom's shortest bond. That holds only a third to three quarters of a 4d or 5d ion's spin.", "A label such as F1 counts that element's sites, in the structure's order.", "Without a U, the gap in r²SCAN+rVV10 of a compound with moments on an open d shell can be several times too narrow."], "caution": "Some of these results are doubtful; see the notes after them.", "values": {"magnetic_order": "antiferromagnetic", "kind_of_order_is_decided_in_this_method": true, "net_moment_μB_per_formula_unit": 0.0, "site_moments_μB": {"Rh": [0.99, -0.99], "F1": [0.18, -0.18], "F2": [0.08, -0.08]}, "list_of_orders": [{"order": "the ground state's order (spins opposed in half of the Rh–Rh pairs at 4.69 Å, all at 5.58 Å and all at 6.51 Å)", "energy_meV_per_magnetic_atom": -0.6}, {"order": "spins opposed in half of the Rh–Rh pairs at 4.69 Å, none at 5.58 Å and all at 6.51 Å", "energy_meV_per_magnetic_atom": -0.4}, {"order": "spins opposed in all of the Rh–Rh pairs at 4.69 Å, all at 5.58 Å and none at 6.51 Å", "energy_meV_per_magnetic_atom": -0.3}, {"order": "spins opposed in none of the Rh–Rh pairs at 4.69 Å, all at 5.58 Å and none at 6.51 Å", "energy_meV_per_magnetic_atom": -0.2}, {"order": "parallel spins", "energy_meV_per_magnetic_atom": 0}]}, "structure": {"cell": {"a": 4.625, "b": 5.567, "c": 4.74, "beta": 91.54}, "sites": [["Rh", "1a", 0, 0, 0], ["N", "1h", 0.5, 0.5, 0.5], ["O", "2n", 0.3133, 0.5, 0.3461], ["F", "2m", 0.249, 0, 0.3072], ["F", "4o", 0.2189, 0.244, 0.832]], "relaxed_in": "r²SCAN+rVV10", "starting_structure": "a guess, made by putting other elements into another crystal's structure, and relaxing or resizing it with learned potentials"}, "ground_state": {"method": "r²SCAN+rVV10", "program": "dft", "energy_above_hull_meV_per_atom": 0}, "notes_on_the_results": {"notes": ["By their coarse meshes of k-points, the list's energies can be several meV off.", "The crystal's relaxation began in space group Cmmm with 10 atoms in the primitive cell, and didn't keep that symmetry.", "Spins are parallel out to 4.63 Å, and opposed in all of the Rh–Rh pairs at 4.74 Å and in all at 5.57 Å. The spins form alternating (011) layers, 3.6 Å apart.", "This is the lowest state found from nine collinear starts. The list's distances and energies, per Rh, are from rougher runs with fewer k-points, on the structure to which parallel spins first relaxed. With the two compared states relaxed and with the full k-points, this state lies 3.2 meV per Rh below parallel spins. The list leaves out further states, from 0.0 up.", "Parallel spins gain 4.4 meV per Rh when they are relaxed from this order's own structure. The comparison of the orders is with that state, on a finer k-mesh than the other final runs', on whose own mesh it lies 3.2 meV per Rh above this one.", "The ground state leaves out spin–orbit coupling, which is strong on Rh, and can change or remove the moments, and with them the order and any gap."]}}